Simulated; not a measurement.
{"property": "segregation of a dopant, solute or vacancy to a planar fault", "host": "ZnS", "host_structure": "zinc-blende", "fault": "intrinsic stacking fault on (1 1 1)", "guest": "P on a site of S, at a charge of −1", "series": ["Guests on sites of S at the intrinsic stacking fault on (1 1 1) in zinc-blende ZnS"], "definition": "A segregation energy is that of the cell with the guest at a site, less that with it at the reference, 12.1 Å from the fault's middle. A negative one means that the fault binds the guest. The cell has a uniform background of opposite charge, and no free carriers. The record is for this charge alone, which needn't be the stable one. The fault is polar: in r²SCAN an electron's potential energy steps by +0.022 eV across it, as the height rises towards the cation face. So a negative guest lies 0.022 eV higher anywhere above the fault, until free carriers screen the step. Its energies are shifted to count from the crystal on the other side, with the repeated cell's own field taken out. Every method takes r²SCAN's step, so they agree more than they otherwise would.", "method": "r²SCAN, with plane waves and PAW, in a fixed periodic cell of 192 sites, in which the faults lie 25 Å apart and the guest 13.2 Å from its images. The learned potential PET-MAD, which knows no charge, relaxed 24 starts, with the guest or its neighbours pushed off each site. r²SCAN relaxed every atom, from each ideal site, shaken and without symmetry. The plane waves faded out smoothly about a cutoff of 360 eV, with Gaussian smearing of 0.01 eV, and energies are taken to zero width. The k-mesh was 2×2×1, shifted off Γ. The DFT code's search for lower electronic states ran on each final structure, and included magnetic ones. HSE06 and PBEsol repeated the main sites as single points on r²SCAN's structures, at 300 and 300 eV. The structures were scaled by 0.994 for PBEsol, which brings the pure host to that functional's own volume. There is no spin–orbit coupling, and no vibration or temperature. Neighbours are listed out to 2.85 Å, or to 1.22 times the nearest one's distance if that is more.", "known_errors": "No segregation energy has been checked against a measurement. Wider or longer cells moved ten guests' energies by 0.003 eV (3%) on average, and at most by 0.019. A search with about three times the starts, and harder shakes, changed one of 32 cases drawn at random by over 0.01 eV: an interstitial H, by 0.08. None of those guests had a lone pair.", "segregation_energy_on_the_site_nearest_the_fault's_middle_eV": {"r2SCAN": 0.028, "HSE06": 0.024, "PBEsol": 0.027}, "agreement": "The methods agree on the sign. They span 0.004, or 15% of their mean size.", "lowest_site_near_the_fault": {"height_ang": -3.51, "segregation_energy_eV": {"r2SCAN": 0.004, "HSE06": 0.0, "PBEsol": 0.005}}, "sites": [{"height_ang": -0.39, "segregation_energy_eV": {"r2SCAN": 0.028, "HSE06": 0.024, "PBEsol": 0.027}, "r2SCAN": {"without_the_guest": {"stacking": "hexagonal", "neighbours_ang": "4 Zn at 2.337", "bader_charge_e": -0.98}, "neighbours_ang": "4 Zn at 2.266", "move_off_the_site_ang": 0.0, "bader_charge_e": -0.93, "gap_on_a_mesh_that_misses_the_band_edges_eV": 2.73}}, {"height_ang": 2.73, "segregation_energy_eV": {"r2SCAN": 0.033, "HSE06": 0.034, "PBEsol": 0.032}, "r2SCAN": {"without_the_guest": {"stacking": "hexagonal", "neighbours_ang": "4 Zn at 2.335", "bader_charge_e": -0.97}, "neighbours_ang": "3 Zn at 2.263, 1 Zn at 2.268", "move_off_the_site_ang": 0.01, "bader_charge_e": -0.93, "gap_on_a_mesh_that_misses_the_band_edges_eV": 2.73}}, {"height_ang": -3.51, "segregation_energy_eV": {"r2SCAN": 0.004, "HSE06": 0.0, "PBEsol": 0.005}, "r2SCAN": {"without_the_guest": {"stacking": "cubic", "neighbours_ang": "4 Zn at 2.336", "bader_charge_e": -0.97}, "neighbours_ang": "4 Zn at 2.264", "move_off_the_site_ang": 0.0, "bader_charge_e": -0.93, "gap_on_a_mesh_that_misses_the_band_edges_eV": 2.76}}, {"height_ang": 5.84, "segregation_energy_eV": {"r2SCAN": 0.021}, "r2SCAN": {"without_the_guest": {"stacking": "cubic", "neighbours_ang": "4 Zn at 2.334", "bader_charge_e": -0.97}, "neighbours_ang": "4 Zn at 2.262", "move_off_the_site_ang": 0.0, "bader_charge_e": -0.92, "gap_on_a_mesh_that_misses_the_band_edges_eV": 2.76}}, {"height_ang": -9.74, "segregation_energy_eV": {"r2SCAN": 0.0}, "r2SCAN": {"without_the_guest": {"stacking": "cubic", "neighbours_ang": "4 Zn at 2.334", "bader_charge_e": -0.97}, "neighbours_ang": "4 Zn at 2.263", "move_off_the_site_ang": 0.0, "bader_charge_e": -0.92, "gap_on_a_mesh_that_misses_the_band_edges_eV": 2.81}}, {"height_ang": 12.07, "role": "the reference", "stands_at_eV": 0.022, "r2SCAN": {"without_the_guest": {"stacking": "cubic", "neighbours_ang": "4 Zn at 2.334", "bader_charge_e": -0.97}, "neighbours_ang": "4 Zn at 2.262", "move_off_the_site_ang": 0.0, "bader_charge_e": -0.92, "gap_on_a_mesh_that_misses_the_band_edges_eV": 2.8}}], "clean_fault_r2SCAN": {"energy_mJ_per_m2": 12.4, "expansion_along_the_normal_ang": 0.019, "volume_for_each_site_ang3": 19.59}, "perfect_crystal_r2SCAN": {"space_group": "F-43m (216)", "unstrained_cell_to_which_the_indices_refer": {"a_ang": 5.39, "b_ang": 5.39, "c_ang": 5.39, "alpha": 90.0, "beta": 90.0, "gamma": 90.0}, "bulk_modulus_at_fixed_shape_and_sites_GPa": 79, "unstrained_gap_eV": 2.71}, "structures_r2SCAN": {"about": "The atoms are those nearest the guest, in Å from it, with z along the fault's normal.", "cell_ang": [[11.435, -6.602, 0.0], [0.0, 13.203, 0.0], [0.0, 0.0, 24.915]], "at_a_height_of_-0.39_ang": ["P 0.000 0.000 0.000", "Zn 1.847 1.067 0.760", "Zn 0.000 -2.133 0.760", "Zn -1.848 1.066 0.761", "Zn 0.000 0.000 -2.268", "S 1.929 3.314 0.005", "S 3.834 0.013 0.005", "S -1.906 -3.328 0.005", "S 1.905 -3.328 0.005", "S -3.834 0.013 0.005", "S -1.929 3.313 0.005", "S 1.921 1.109 3.138", "S 0.000 -2.218 3.139", "S -1.921 1.109 3.139", "S 1.910 1.103 -3.153", "S 0.000 -2.206 -3.153", "S -1.910 1.103 -3.154", "Zn 0.000 0.000 3.859"], "at_the_reference": ["P 0.000 0.000 0.000", "Zn -1.849 -1.067 0.749", "Zn 0.000 2.135 0.749", "Zn 1.849 -1.067 0.749", "Zn 0.000 0.000 -2.263", "S 1.908 3.325 0.004", "S 3.834 -0.010 0.004", "S -1.926 -3.315 0.004", "S 1.926 -3.315 0.005", "S -3.834 -0.010 0.004", "S -1.908 3.325 0.004", "S 0.000 2.224 3.126", "S 1.926 -1.112 3.126", "S -1.926 -1.112 3.126", "S 1.911 1.103 -3.141", "S 0.000 -2.207 -3.141", "S -1.911 1.103 -3.141"]}, "run_times": ["r²SCAN relaxation of the perfect crystal, in the DFT code (2 atoms): 7 s on 8 vCPUs (AMD EPYC).", "r²SCAN relaxation of a fault, with single points of it and of the perfect crystal, in the DFT code, 2 runs (16 to 28 atoms): 29 to 82 s each on 16 vCPUs (AMD EPYC).", "a search of a guest's sites and forms on the learned potential PET-MAD (192 atoms): 82 s on 16 vCPUs (Intel Xeon).", "r²SCAN runs of the wide cell without a guest, in the DFT code, 2 runs (192 atoms): 25 to 81 s each on 16 vCPUs (AMD EPYC, AMD EPYC 9755).", "r²SCAN relaxation and single point of a guest at one site, in the DFT code, 6 runs (192 atoms): 293 to 414 s each on 16 vCPUs (AMD EPYC 9755, Intel Xeon 6975P-C).", "HSE06 single points on r²SCAN's structures, in the DFT code (192 atoms): 58 s on one H100.", "PBEsol search for the perfect crystal's volume, in the DFT code (2 atoms): 4 s on 8 vCPUs (AMD EPYC).", "PBEsol single points on r²SCAN's structures, in the DFT code, 4 runs (192 atoms): 148 to 182 s each on 16 vCPUs (AMD EPYC 9755)."]}